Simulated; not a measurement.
{"title": "O dissolved in Nb₂N, between its sites and at its vacancies", "series": ["Light impurities in Nb₂N, at N vacancies", "Light impurities in Nb₂N, at Nb vacancies", "Light impurities in Nb₂N, between the sites", "O in conducting nitrides, at vacancies", "O in conducting nitrides, between the sites"], "method": "Plane-wave PAW DFT in VASP 6.6.1, in a neutral periodic cell of the ideal crystal, of fixed size, with no spin–orbit coupling. The supercells have no spin, though PBEsol tested the guest's main structures for a moment. The learned potentials PET-OMat-S 1.0 and PET-MAD-S 1.6 proposed structures and shaped the optimiser's steps, and give none of the values. r²SCAN relaxed them with quicker settings: a coarse 2×2×2 k-mesh, a smearing of 0.2 eV, a cutoff of 400 eV, and softer PAW datasets, some with fewer semicore shells. Those also gave the guest's force constants, by central differences with the host held still. Its final energies are single points at 500 eV, with the recommended or harder datasets, on a 5×5×5 mesh in the coarse mesh's density (Harris's energy), extrapolated from a smearing of 0.1 eV to none. For those each structure was given any symmetry that it had within 0.1 Å, and stretched to those datasets' lattice, which was relaxed at 800 eV. r²SCAN+rVV10, PBEsol and RPBE gave single points at those structures on the coarse mesh, stretched to each one's own lattice (for r²SCAN+rVV10 only to first order, by the pressure), and take r²SCAN's correction for the mesh and its force constants. Each relaxed its own gases and elements.", "search": "Each potential relaxed the guest from starts all over the crystal and within 2.8 Å of each vacancy, and shook the lowest forms. Forms with a neighbour of another element in the vacancy, and the guest at that neighbour's site, were also sought. r²SCAN screened the unlike low ones by single points, and relaxed the likeliest. A lower form can be missed, and the guest meets no other defect or guest. Twenty random cases were searched again, harder and from another seed but with the same potentials. They gave no lower interstitial, and one trap that was 0.04 eV lower. ", "definitions": "A solution energy is that of putting one guest atom in the crystal, in the lowest form found, and is positive where that costs energy. It's static unless it has the zero-point energies, of the guest and the gas alone. At a vacancy the guest may take the empty site or lie beside it, and the removed atom joins its own pure element (N₂ gas; body-centred cubic Nb), so those energies are lower in a crystal that is poor in that element, and the sites are not for one equilibrium. A binding energy is that gained when an interstitial guest meets a vacancy that is already there. A solubility is the guests per host atom in equilibrium with 1 bar of each named gas, for an ideal gas and guests that don't meet. Above about −2 it only says how far the guest's activity must fall for the solution to be dilute, and any compound that the guest forms with the host would cap it. Values at a temperature count the guest's own harmonic vibrations and its equivalent places, but not the host's vibrations, expansion, melting or changes of phase, which can be worth a decade or two. A relaxation volume is the defect's swelling of the crystal at a fixed shape: the rise in the cell's pressure times its volume, over the bulk modulus for an even scaling of the perfect crystal. A free crystal's can differ much where the crystal is anisotropic or its atoms shift under pressure, and a small one even in sign. The strain energy is roughly what the even swelling would release, and hasn't been taken off.", "known_errors": "We found no sound measurement for this sort of guest and host, so these values are unchecked. In tests, a still finer mesh moved solution and binding energies by up to 0.07 eV (6%) in eight cases, harder datasets at 600 eV by up to 0.04 eV (1%) in six, and a self-consistent density moved five solution energies by up to 0.03 eV (1%). Seventeen metals' vacancies were within 3% of a second program's. The fine mesh's own correction can be 0.6 eV (20 to 60%), so the other methods, which borrow it, aren't wholly independent. The cell's size wasn't tested. Relaxation volumes come from the coarse mesh, and were up to 12% off for five interstitials, and probably about 20% for copper's vacancy, though one doubtful test gave 50%.", "host": {"name": "Nb₂N", "structure": "ε-Fe₂N type, a hexagonal metal with half its octahedral holes filled", "space_group": "P-31m (162)", "r²SCAN lattice constants, Å": [5.302, 5.302, 4.974], "r²SCAN bulk modulus, under a uniform stretch with no relaxation, GPa": 272, "supercell": "108 sites, about 12 Å or more from their images", "formation energy, eV per atom": {"r²SCAN": -1.06, "r²SCAN+rVV10": -1.11, "PBEsol": -1.08, "RPBE": -0.82}, "r²SCAN mean Bader charges, e": {"Nb": 0.87, "N": -1.75}}, "forms": {"as an interstitial": {"solution energy, eV": {"from O₂ gas": {"static": {"r²SCAN": -2.69, "r²SCAN+rVV10": -2.84, "PBEsol": -2.61, "RPBE": -1.86}, "with zero-point energies": {"r²SCAN": -2.66, "r²SCAN+rVV10": -2.81, "PBEsol": -2.58, "RPBE": -1.83}}, "from H₂O, leaving H₂": {"static": {"r²SCAN": -0.2, "r²SCAN+rVV10": -0.36, "PBEsol": 0.03, "RPBE": 0.5}, "with zero-point energies": {"r²SCAN": -0.43, "r²SCAN+rVV10": -0.58, "PBEsol": -0.19, "RPBE": 0.29}}}, "agreement": "r²SCAN, r²SCAN+rVV10, PBEsol and RPBE put the static solution energy from O₂ gas from -2.84 to -1.86 eV, a spread of 36% of r²SCAN's value.", "log₁₀ of the solubility in this form": {"under O₂": {"100 °C": {"r²SCAN": 30.8, "r²SCAN+rVV10": 32.9, "PBEsol": 29.7, "RPBE": 19.6}, "400 °C": {"r²SCAN": 14.7, "r²SCAN+rVV10": 15.8, "PBEsol": 14.1, "RPBE": 8.5}, "800 °C": {"r²SCAN": 7.3, "r²SCAN+rVV10": 8.0, "PBEsol": 6.9, "RPBE": 3.4}}, "under H₂O and H₂": {"100 °C": {"r²SCAN": 2.5, "r²SCAN+rVV10": 4.6, "PBEsol": -0.7, "RPBE": -7.2}, "400 °C": {"r²SCAN": 0.2, "r²SCAN+rVV10": 1.3, "PBEsol": -1.6, "RPBE": -5.2}, "800 °C": {"r²SCAN": -0.7, "r²SCAN+rVV10": 0.0, "PBEsol": -1.8, "RPBE": -4.1}}}, "r²SCAN's lowest form": {"form": "The guest lies 2.17 Å from the nearest site, which is one of Nb.", "guest's nearest atoms' distances, Å": {"Nb": [2.21, 2.21, 2.21, 2.21, 2.21, 2.21], "N": [2.61, 2.61]}, "guest's Bader charge, e": -1.37, "guest's Bader volume, Å³": 8.6, "quanta of the guest's vibrations, meV": [49, 49, 63], "relaxation volume, Å³": 2.9, "strain energy of the fixed cell, eV": 0.0, "atoms around the guest (x y z from it, Å)": "Nb 0.87 1.55 -1.30; Nb -0.91 -1.53 1.30; Nb 1.78 -0.02 1.30; Nb -0.87 1.55 1.30; Nb -1.78 -0.02 -1.30; Nb 0.91 -1.53 -1.30; N 0.00 0.00 -2.61; N 0.00 0.00 2.61; N 2.63 1.52 0.00; N 0.00 -3.04 0.00; N -2.63 1.52 0.00"}}, "at the N vacancy": {"site": "N has 2 kinds of site, and its lowest vacancy found is on the Wyckoff site 2d alone, and on the site 1a with the guest, so the binding energy includes that move.", "lone vacancy's formation energy, eV": {"r²SCAN": 3.68, "r²SCAN+rVV10": 3.85, "PBEsol": 3.82, "RPBE": 2.94}, "solution energy, with the making of the vacancy, eV": {"from O₂ gas": {"static": {"r²SCAN": -0.75, "r²SCAN+rVV10": -0.73, "PBEsol": -0.55, "RPBE": -0.6}, "with zero-point energies": {"r²SCAN": -0.72, "r²SCAN+rVV10": -0.7, "PBEsol": -0.52, "RPBE": -0.56}}, "from H₂O, leaving H₂": {"static": {"r²SCAN": 1.74, "r²SCAN+rVV10": 1.75, "PBEsol": 2.09, "RPBE": 1.77}, "with zero-point energies": {"r²SCAN": 1.51, "r²SCAN+rVV10": 1.53, "PBEsol": 1.87, "RPBE": 1.56}}}, "binding energy, eV": {"static": {"r²SCAN": 1.74, "r²SCAN+rVV10": 1.75, "PBEsol": 1.75, "RPBE": 1.68}, "with zero-point energies": {"r²SCAN": 1.74, "r²SCAN+rVV10": 1.74, "PBEsol": 1.75, "RPBE": 1.68}}, "agreement": "r²SCAN, r²SCAN+rVV10, PBEsol and RPBE put the static binding energy from 1.68 to 1.75 eV, a spread of 4% of r²SCAN's value.", "log₁₀ of the vacancies per host atom that would trap half of the guests": {"100 °C": {"r²SCAN": -23.8, "r²SCAN+rVV10": -23.9, "PBEsol": -24.0, "RPBE": -23.0}, "400 °C": {"r²SCAN": -13.4, "r²SCAN+rVV10": -13.4, "PBEsol": -13.5, "RPBE": -12.9}, "800 °C": {"r²SCAN": -8.5, "r²SCAN+rVV10": -8.5, "PBEsol": -8.6, "RPBE": -8.2}}, "in r²SCAN": {"form": "The guest is on a site of N, 0.0 Å from its centre.", "guest's nearest atoms' distances, Å": {"Nb": [2.2, 2.2, 2.2, 2.2, 2.2, 2.2]}, "guest's Bader charge, e": -1.4, "guest's Bader volume, Å³": 8.8, "quanta of the guest's vibrations, meV": [52, 56, 56], "relaxation volume, Å³": 0.2, "strain energy of the fixed cell, eV": 0.0, "atoms around the guest (x y z from it, Å)": "Nb 0.90 -1.57 -1.24; Nb -1.81 0.00 -1.24; Nb 0.90 1.57 -1.24; Nb -0.90 -1.57 1.24; Nb 1.81 0.00 1.24; Nb -0.90 1.57 1.24; Nb 1.78 3.08 1.24; Nb -1.78 3.08 -1.24"}}, "at the Nb vacancy": {"lone vacancy's formation energy, eV": {"r²SCAN": 2.91, "r²SCAN+rVV10": 3.1, "PBEsol": 3.19, "RPBE": 2.65}, "solution energy, with the making of the vacancy, eV": {"from O₂ gas": {"static": {"r²SCAN": -0.96, "r²SCAN+rVV10": -0.92, "PBEsol": -0.61, "RPBE": -0.44}, "with zero-point energies": {"r²SCAN": -0.92, "r²SCAN+rVV10": -0.88, "PBEsol": -0.58, "RPBE": -0.4}}, "from H₂O, leaving H₂": {"static": {"r²SCAN": 1.53, "r²SCAN+rVV10": 1.57, "PBEsol": 2.02, "RPBE": 1.93}, "with zero-point energies": {"r²SCAN": 1.31, "r²SCAN+rVV10": 1.35, "PBEsol": 1.81, "RPBE": 1.72}}}, "binding energy, eV": {"static": {"r²SCAN": 1.18, "r²SCAN+rVV10": 1.17, "PBEsol": 1.19, "RPBE": 1.23}, "with zero-point energies": {"r²SCAN": 1.17, "r²SCAN+rVV10": 1.17, "PBEsol": 1.18, "RPBE": 1.22}}, "agreement": "r²SCAN, r²SCAN+rVV10, PBEsol and RPBE put the static binding energy from 1.17 to 1.23 eV, a spread of 5% of r²SCAN's value.", "log₁₀ of the vacancies per host atom that would trap half of the guests": {"100 °C": {"r²SCAN": -16.8, "r²SCAN+rVV10": -16.7, "PBEsol": -16.9, "RPBE": -17.5}, "400 °C": {"r²SCAN": -9.7, "r²SCAN+rVV10": -9.7, "PBEsol": -9.8, "RPBE": -10.1}, "800 °C": {"r²SCAN": -6.4, "r²SCAN+rVV10": -6.4, "PBEsol": -6.5, "RPBE": -6.7}}, "in r²SCAN": {"form": "The guest lies 2.15 Å from the nearest site, which is one of Nb. Site with no atom of its own within 0.7 Å: Nb (2.2 Å from the guest).", "guest's nearest atoms' distances, Å": {"Nb": [2.17, 2.17, 2.18, 2.19, 2.2], "N": [2.6, 2.63]}, "guest's Bader charge, e": -1.31, "guest's Bader volume, Å³": 10.0, "quanta of the guest's vibrations, meV": [48, 58, 66], "relaxation volume, Å³": -1.9, "strain energy of the fixed cell, eV": 0.0, "atoms around the guest (x y z from it, Å)": "Nb 0.81 -1.51 -1.32; Nb -1.76 0.01 -1.28; Nb -0.90 1.55 1.24; Nb 1.74 0.01 1.33; Nb -0.88 -1.54 1.29; N -0.03 0.01 2.60; N -0.07 -0.04 -2.63; N 2.59 -1.48 -0.02; N -2.67 -1.53 0.02; N -0.04 3.08 0.02"}}}, "run_times": ["a perfect crystal, relaxed in r²SCAN in VASP, 3 runs (1 to 9 atoms): 56 to 1,319 s each on 32 vCPUs (AMD EPYC, Intel Xeon).", "a perfect crystal, relaxed in PBEsol in VASP, 2 runs (1 to 9 atoms): 43 to 867 s each on 32 vCPUs (AMD EPYC).", "a perfect crystal, relaxed in RPBE in VASP, 2 runs (1 to 9 atoms): 41 to 990 s each on 32 vCPUs (AMD EPYC).", "a perfect crystal, relaxed in r²SCAN+rVV10 in VASP, 2 runs (1 to 9 atoms): 102 to 2,214 s each on 32 vCPUs (AMD EPYC, Intel Xeon).", "a reference gas, relaxed in r²SCAN in VASP, with its vibrations, 4 runs (2 to 3 atoms): 197 to 478 s each on 16 vCPUs (AMD EPYC).", "a reference gas, relaxed in PBEsol in VASP, with its vibrations, 4 runs (2 to 3 atoms): 131 to 297 s each on 16 vCPUs (AMD EPYC, Intel Xeon).", "a reference gas, relaxed in RPBE in VASP, with its vibrations, 4 runs (2 to 3 atoms): 90 to 297 s each on 16 vCPUs (AMD EPYC, Intel Xeon).", "a reference gas, relaxed in r²SCAN+rVV10 in VASP, with its vibrations, 4 runs (2 to 3 atoms): 550 to 1,448 s each on 16 vCPUs (AMD EPYC).", "single points in r²SCAN and r²SCAN+rVV10 in VASP, with Bader charges by critic2, and r²SCAN's levels on the fine mesh, 8 runs (107 to 109 atoms): 3,789 to 10,878 s each on 32 vCPUs (AMD EPYC, Intel Xeon).", "a PBEsol single point in VASP, on the coarse mesh, 8 runs (107 to 109 atoms): 639 to 1,266 s each on 16 vCPUs (AMD EPYC, Intel Xeon).", "a RPBE single point in VASP, on the coarse mesh, 8 runs (107 to 109 atoms): 825 to 1,705 s each on 16 vCPUs (AMD EPYC, Intel Xeon).", "a search for forms and paths with the learned potential PET-OMat-S 1.0, which only proposes structures (109 atoms): 822 s on 8 vCPUs (AMD EPYC).", "a search for forms and paths with the learned potential PET-MAD-S 1.6, which only proposes structures (109 atoms): 1,539 s on 8 vCPUs (AMD EPYC).", "the choice of the next runs, with any further paths from the learned potential PET-OMat-S 1.0, 5 runs: 2 to 5 s each on 4 vCPUs (AMD EPYC, Intel Xeon).", "a r²SCAN single point in VASP, to screen a proposed structure, 72 runs (107 to 109 atoms): 575 to 2,121 s each on 16 vCPUs (AMD EPYC, Intel Xeon).", "a r²SCAN relaxation in VASP, with the guest's force constants, 6 runs (108 to 109 atoms): 2,089 to 4,795 s each on 32 vCPUs (AMD EPYC, Intel Xeon).", "a r²SCAN search for a saddle in VASP, with the guest's force constants and a descent to its ends, 2 runs (109 atoms): 5,663 to 6,978 s each on 32 vCPUs (Intel Xeon).", "PBEsol single points in VASP, with and without spin, 4 runs (108 to 109 atoms): 1,908 to 3,497 s each on 16 vCPUs (AMD EPYC).", "a search for single sites' forms with the learned potential PET-MAD-S 1.6, which only proposes structures, 2 runs (107 atoms): 662 to 933 s each on 4 vCPUs (AMD EPYC).", "a search for single sites' forms with the learned potential PET-OMat-S 1.0, which only proposes structures, 2 runs (107 atoms): 535 to 771 s each on 4 vCPUs (AMD EPYC).", "a r²SCAN relaxation in VASP, 2 runs (107 atoms): 1,210 to 2,294 s each on 32 vCPUs (AMD EPYC, Intel Xeon).", "a search for the guest's forms at a vacancy with the learned potential PET-OMat-S 1.0, which only proposes structures, 4 runs (108 atoms): 204 to 408 s each on 8 vCPUs (AMD EPYC).", "a search for the guest's forms at a vacancy with the learned potential PET-MAD-S 1.6, which only proposes structures, 2 runs (108 atoms): 253 to 306 s each on 8 vCPUs (AMD EPYC)."]}